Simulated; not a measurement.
{"series": "Diffusion of Co in place of Ru, with one Ru vacancy, along grain boundaries of RuAl (CsCl type)", "what_changes": "the boundary", "about": "These values are gathered from the members' own records, and the series may have further members that aren't given here. A pair of members is compared in the methods that have both. The methods disagree on it if two put it in opposite orders, each by more than any stated margin, and it's otherwise too close to tell if one is within that margin. Signs are counted likewise. A percentage is null where the mean size is within the margin. Agreement between methods doesn't show that they're right.", "quantities": [{"quantity": "migration barrier in the easiest direction, in eV"}, {"quantity": "segregation energy of the lowest state, in eV (negative where it's bound)", "methods_and_checks": ["r²SCAN forms and saddles in the DFT code, from a learned potential's search, with the other methods as single points on those structures, scaled to their own lattices. They're at 0 K, with one defect in a small periodic cell. Each migration barrier counts from the lowest state in its own cell, so a boundary that binds the mover can have a higher one than the crystal and still carry more. A migration barrier leaves out the cost of forming the defect. Antisites weren't sought beside a guest, while one of the host's own defects stands for any small group that was found with that atom less or more. Too few measurements could be compared to pass or fail our migration barriers in conducting compounds. The mean error of r²SCAN was 1.56 eV for 3 loosely measured activation energies of guests in films of TiN (205% of their size, with all of ours too high). Such measurements disagree widely, and a film may have open gaps between its grains. "], "members": [{"member": "Σ3 (112)[1-10] symmetric tilt boundary", "r²SCAN": -0.3, "PBEsol": -0.22, "RPBE": -0.19}, {"member": "Σ5 (310)[001] symmetric tilt boundary", "note": "For Co in place of Ru, with one Ru vacancy, at the boundary: at its highest point along [001] the two sides have sheared by 0.5 Å, which one defect couldn't do to a wide boundary, so that barrier may depend on the cell's width.", "r²SCAN": -1.0, "PBEsol": -0.99, "RPBE": -0.94}, {"member": "Σ3 (111)[1-10] symmetric tilt boundary"}, {"member": "Σ9 (221)[1-10] symmetric tilt boundary", "r²SCAN": -0.83, "PBEsol": -0.97, "RPBE": -0.83}]}, {"quantity": "migration barrier in the easiest direction less the perfect crystal's, in eV"}, {"quantity": "activation energy of that mover's dilute flux in the easiest direction less the perfect crystal's, in eV (with the segregation energy counted)"}]}